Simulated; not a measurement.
{"reaction": "Al(CH3)2Cl + CH3CH(CH3)OH → Al(CH3CH(CH3)O)(CH3)Cl + CH4", "what": "Protolysis in the gas: the CH3CH(CH3)O of CH3CH(CH3)OH takes the place of CH3 on Al, and that leaves with its H.", "abbreviations": {"CH3CH(CH3)O": "isopropoxide"}, "about": "One reaction of two uncharged molecules in the gas. The first is a precursor for atomic layer or chemical vapour deposition, a fragment of one or the product of its earlier exchanges, and the other a co-reactant, etchant, by-product or radical that it may meet. Such reactions run where doses overlap, and are only analogues of those on a surface. The reaction was listed by rule, so the same pair may react faster in another way, and its molecules may never have been made. Each is taken as a monomer, though some, such as BH3 and many of Al's, dimerise. Formulas show which atoms are joined, and no multiple bonds.", "method": {"program": "PySCF 2.15.1, in Gaussian basis sets with density fitting. Elements beyond Kr have scalar-relativistic core potentials, and lighter ones no relativity.", "search": "The learned potential OrbMol-v2 searched each molecule's shapes, conformers and spins. It sought the path from random guesses with the bonds half made, and by drawing the free molecules together, and followed each saddle down on both sides. Isomers of one complex are taken to interconvert freely.", "structures": "The lowest few forms of each molecule and the lowest path's saddles were relaxed in ωB97X-D3(BJ), in def2-TZVP with def2-SVP on C and H. So were that path's intermediates, and the reactants' complex and the deepest one where the potential binds them by over 34 kJ/mol, in one whole spin. That functional also gave the harmonic vibrations (by finite differences), the dipoles, the Mayer bond orders and the Hirshfeld charges, whose free atoms are spherical, spin-restricted Hartree–Fock ones.", "energies": "Single points on those structures in def2-TZVPD, with no counterpoise correction. ωB97M-V is the main method, and each molecule has the spin that is lowest in it. Open shells are unrestricted, and so is a singlet saddle, pair's complex or molecule with a partly filled d shell, where ωB97X-D3(BJ) finds that lower. Those states were tested for stability only in that functional, from which the others start. The d⁰ molecules of Cr, Ru and Os were tested too, unless a doubt says otherwise, but are taken as open shells only where all four functionals prefer that by 8 kJ/mol or more, since exact exchange favours it. Other singlet molecules are restricted and untested. r²SCAN has no exact exchange, and usually puts barriers too low. Spin–orbit coupling is left out, but for the levels of free O, OH and halogen atoms, which are from separate first-order PBE0 runs in our DFT code.", "CCSD(T)": "On restricted Hartree–Fock orbitals with a frozen core, in def2-TZVPP, plus MP2's change on going to def2-QZVPP. It isn't extrapolated to a complete basis. Transition metals' outer s and p shells, and the d shells of Ga to Br and In to I, are correlated in these valence bases with no counterpoise correction, which overbinds their saddles and complexes (by up to 26 kJ/mol, or 39%, in a few tests in MP2).", "thermal_terms": "Ideal gases at 1 bar, of rigid rotors with unscaled harmonic vibrations, each in one conformer. The entropy of modes under about 100 cm⁻¹ is damped by Grimme's formula. All the methods share these terms.", "rates": "Transition-state theory from the free reactants over each saddle, with Eckart's tunnelling. That is in series with their meeting, as hard spheres 5 Å across, and with the products' parting, by detailed balance with such a meeting (or for a single product, with its falling apart at kT/h). They're forward rates, in the limit of high pressure, with any complex in a steady state. An error of 10 kJ/mol changes one eightfold at 300 °C. The shared entropies' error can be tenfold too, and isn't in the spread."}, "known_errors": ["Against measurements on small molecules, ωB97M-V missed three of our five marks. Its reaction enthalpies are off by 7 kJ/mol on average (8%) in 27 cases with no transition metal, which passed, and by 20 (24%) in 14 with one, which missed. Its 16 rates of abstraction are off threefold on average, which passed. Its 12 other rates are off twentyfold, and their changes between like cases by 106%, which missed. The worst are its only two of transition metals: Ti(NMe2)4 with NH3 is ten million times too slow, for no known reason, and Fe(CO)4 with H2, which changes spin, 20,000 times too fast. Its 20 activation energies are off by 7 kJ/mol (42%), which missed. In that order CCSD(T), which lacks that Ti case, is off by 6%, 16%, elevenfold, eightfold and 21%. Four more cases have no calculated rate. Nearly all the rates are of silanes and germanes, and none is of Mo, W, Ru, Rh or Ir, nor of an exchange between centres, a silylation, an addition to an oxo or a transfer of O.", "In 47 random cases with a rate, most of them small, a separate search from other random starts gave one over ten times higher in 1 (2%), by 300,000 times, and over ten times lower in 2.", "DFT refines only the potential's lowest saddle for a stage, unless that fails. "], "molecules": {"Al(CH3)2Cl": {"spin": "singlet", "reacting_bonds": ["Al–C 1.94 Å, order 1.10"], "charges_e": ["Al +0.58"], "dipole_D": 2.18, "symmetry_number": 2}, "CH3CH(CH3)OH": {"spin": "singlet", "reacting_bonds": ["H–O 0.96 Å, order 0.98"], "dipole_D": 1.7, "symmetry_number": 1}, "Al(CH3CH(CH3)O)(CH3)Cl": {"spin": "singlet", "reacting_bonds": ["Al–O 1.68 Å, order 1.22"], "charges_e": ["Al +0.60"], "dipole_D": 1.15, "symmetry_number": 1}, "CH4": {"spin": "singlet", "reacting_bonds": ["H–C 1.10 Å, order 1.00"], "dipole_D": 0.0, "symmetry_number": 12}}, "reaction_enthalpy_at_298_K_kJ_mol": {"ωB97M-V": -140.1, "PW6B95-D3(BJ)": -143.3, "PBE0-D3(BJ)": -134.6, "r²SCAN-D4": -143.9, "CCSD(T)": -142.6, "range": "9.3 kJ/mol, 7% of their mean size", "signs": "agree"}, "of_which_zero_point_kJ_mol": 1.2, "reaction_entropy_at_298_K_J_mol_K": -49.2, "ωB97M-V_reaction_free_energy_at_1_bar_kJ_mol": {"100 °C": -121.3, "200 °C": -115.6, "300 °C": -109.7, "400 °C": -103.6}, "paths": [{"whole_spin": "singlet", "tries": 176, "path": "The lowest found. A lower one may exist.", "stages": [{"saddle_between": "the reactants' complex and the products' complex, by descents on the potential, whose saddle is like this one", "imaginary_mode_cm-1": "1364i", "enthalpy_over_the_free_reactants_at_298_K_kJ_mol": {"ωB97M-V": -26.6, "PW6B95-D3(BJ)": -26.3, "PBE0-D3(BJ)": -35.0, "r²SCAN-D4": -44.8, "CCSD(T)": -24.5, "range": "20.3 kJ/mol, 65% of their mean size", "signs": "agree"}, "of_which_zero_point_kJ_mol": -3.6, "entropy_at_298_K_J_mol_K": -186.5, "parting": ["Al–C 2.11 Å, order 0.68", "H–O 1.21 Å, order 0.42"], "forming": ["Al–O 1.84 Å, order 0.69", "H–C 1.46 Å, order 0.40"], "other_bonds_between_the_two": ["Al–H 1.79 Å, order 0.15"], "charge_on_the_first_reactants_atoms_e": -0.05, "structure_Å": "Al 0.00 0.00 0.00; C 1.84 -0.34 0.50; H 1.94 -1.31 1.02; H 2.21 0.44 1.18; H 2.51 -0.36 -0.38; C -0.70 -1.23 -1.57; H -1.65 -1.23 -2.14; H -0.86 -1.99 -0.79; H 0.10 -1.60 -2.23; Cl -1.48 0.06 1.53; C -0.79 3.43 -0.15; H 0.16 3.84 -0.53; H -1.51 4.25 -0.04; H -0.62 2.99 0.84; C -1.32 2.38 -1.12; H -2.25 1.95 -0.71; C -1.59 2.94 -2.51; H -1.96 2.15 -3.19; H -0.66 3.36 -2.94; H -2.35 3.73 -2.47; O -0.35 1.32 -1.23; H -0.68 0.23 -1.64"}], "lowest_complexes_found": [{"what": "the reactants' complex", "enthalpy_over_the_free_reactants_at_298_K_kJ_mol": {"ωB97M-V": -104.1, "PW6B95-D3(BJ)": -101.2, "PBE0-D3(BJ)": -101.3, "r²SCAN-D4": -104.5, "range": "3.3 kJ/mol, 3% of their mean size", "signs": "agree"}, "entropy_at_298_K_J_mol_K": -174.5, "parting": ["Al–C 1.96 Å, order 1.06", "H–O 0.97 Å, order 0.93"], "forming": ["Al–O 1.96 Å, order 0.48", "H–C 2.97 Å, order 0.00"], "charge_on_the_first_reactants_atoms_e": -0.31}]}], "rates": {"°C": [100, 200, 300, 400], "log10_rate_constant_cm3_per_molecule_and_s": {"ωB97M-V": [-12.5, -13.2, -13.6, -13.8], "PW6B95-D3(BJ)": [-12.5, -13.2, -13.6, -13.9], "PBE0-D3(BJ)": [-11.3, -12.2, -12.8, -13.2], "r²SCAN-D4": [-10.1, -11.2, -11.9, -12.4], "CCSD(T)": [-12.8, -13.4, -13.8, -14.0], "range": [2.7, 2.2, 1.9, 1.6]}, "ωB97M-V_log10_chance_per_collision": [-3.1, -3.8, -4.2, -4.5], "ωB97M-V_limited_at_300_°C_by": "a saddle", "ωB97M-V_tunnelling_factor_at_the_highest_saddle": [1.0, 1.0, 1.0, 1.0]}, "doubts": ["Some of these results are doubtful; see the notes after them."], "notes_on_the_results": {"doubts": ["Its highest saddle lies below the free reactants in electronic energy, where transition-state theory overstates the rate. No barrier was sought on the way into the complex before it."]}, "run_times": ["search over shapes, conformers and spins, with the learned potential OrbMol-v2, 4 runs (5 to 17 atoms): 9 to 94 s each on 4 vCPUs (AMD EPYC, Intel Xeon).", "ωB97X-D3(BJ) relaxations and vibrations, and single points in four functionals, in PySCF, 3 runs (5 to 12 atoms): 15 to 201 s each on 4 vCPUs (AMD EPYC).", "ωB97X-D3(BJ) relaxations and vibrations, and single points in four functionals, in PySCF (17 atoms): 980 s on 8 vCPUs (Intel Xeon).", "search for a reaction's path, with the learned potential OrbMol-v2, 2 runs (22 atoms): 722 to 772 s each on 16 vCPUs (AMD EPYC).", "ωB97X-D3(BJ) saddle search and vibrations, and single points in four functionals, in PySCF (22 atoms): 1,523 s on 8 vCPUs (AMD EPYC).", "ωB97X-D3(BJ) relaxation of a complex, its vibrations, and single points in four functionals, in PySCF (22 atoms): 1,808 s on 8 vCPUs (AMD EPYC).", "CCSD(T) in a triple-zeta basis, and MP2 in that and a quadruple-zeta one, in PySCF (22 atoms): 3,831 s on 32 vCPUs (AMD EPYC).", "CCSD(T) in a triple-zeta basis, and MP2 in that and a quadruple-zeta one, in PySCF, 2 runs (10 to 12 atoms): 167 to 253 s each on 8 vCPUs (AMD EPYC, Intel Xeon).", "CCSD(T) in a triple-zeta basis, and MP2 in that and a quadruple-zeta one, in PySCF (17 atoms): 1,510 s on 16 vCPUs (AMD EPYC).", "CCSD(T) in a triple-zeta basis, and MP2 in that and a quadruple-zeta one, in PySCF (5 atoms): 7 s on 4 vCPUs (AMD EPYC)."]}